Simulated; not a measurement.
{"material": "P-31m PbSb₂O₆(10-11) on Pmc2₁ InGaN₂(110) [wurtzite (10-10)]", "family": "junctions of semiconductors and insulators", "design": {"substrate": "InGaN2", "film": "PbSb2O6", "fit": 1}, "method": "One abrupt interface between two stoichiometric slabs in vacuum, at 0 K, with the film strained to the substrate. Indices are on the axes of each space group's standard setting. Each crystal was relaxed beforehand in r²SCAN+rVV10 in VASP. The learned potential PET-MAD ranked its faces and endings, and with D3 chose the arrangement, and but for magnetic metals and some other magnets set the film's thinning and inner displacements and each slab's far face, which DFT holds as they are. r²SCAN+rVV10 in our DFT code (PAW, 480 eV, dipole correction) relaxed up to 6 Å on each side of the interface, and the same atoms of each slab alone, for up to three pairs of endings. The values are those of the pair with the highest work of separation less the cost of its two cuts, which is the potential's less what the bare slabs gain in DFT. Band edges are those of the unstrained bulk crystals in HSE06, plus any spin–orbit shift from r²SCAN in VASP, lined up by the atoms' potentials in each slab's middle, and followed to the interface along any field there.", "check_against_measurements": {"summary": "The valence offsets were compared with published measurements on 103 pairs, whatever face was measured, and the conduction offsets on 40, many of them derived from measured gaps. They were 0.91 and 0.93 eV off (root mean square). Half of the valence offsets were within 0.38 eV, but 19 missed by over 1 eV, and the worst by 3.9 eV. Sorted afterwards, those with a face that is said to be made neutral by a partly filled plane, or with a warning of a field, did no better than predicting no change, and those with a gap of over 6 eV were about 1.2 eV off. The work and the dipole are unchecked. About a fifth of the library was added after this comparison: most of its magnets, ordered alloys and semimetals, every crystal of over 24 atoms, and those with Pr, Nd or a noble gas.", "properties": {"valence offset": {"bar": "missed, with a mean error in a change of 0.92 eV, against a bar of 0.35 and 1.76 for predicting no change", "least_change_taken_as_resolved": "0.95 eV"}, "conduction offset": {"bar": "missed, with a mean error in a change of 0.70 eV, against a bar of 0.35 and 1.42 for predicting no change", "least_change_taken_as_resolved": "0.95 eV"}}}, "warnings": ["InGaN₂ is a small ordered cell, which stands for a crystal whose mixed atoms are usually disordered. Its gap and band edges may differ from a random one's by a few tenths of an eV.", "Nothing tests how far the two crystals would react in time, or whether this interface could be grown. Other faces, endings or oxygen contents can give very different values."], "substrate": {"formula": "InGaN2", "space_group": "Pmc2_1", "lattice_lengths_A": [3.341, 5.848, 5.45], "face": "(110)", "cells_in_the_ending": 1, "outer_planes_before_relaxing": "InGaN₂, InGaN₂ at 1.0 Å, InGaN₂ at 3.0 Å", "on_the_relaxed_bare_face": "each element's outermost atom lies at a depth of 0.0 Å for N, 0.1 Å for In and 0.4 Å for Ga", "hse06_gap_eV": 1.59, "r2scan_rvv10_gap_without_spin_orbit_coupling_eV": 0.82, "spin_orbit_coupling_included": true, "bare_ionisation_energy_eV": 5.95, "bare_electron_affinity_eV": 4.36}, "film": {"formula": "PbSb2O6", "space_group": "P-31m", "lattice_lengths_A": [5.313, 5.313, 5.35], "face": "(10-11)", "cells_in_the_ending": 1, "outer_planes_before_relaxing": "O₂, SbO at 0.7 Å, Pb at 1.1 Å, SbO at 1.6 Å", "on_the_relaxed_bare_face": "each element's outermost atom lies at a depth of 0.0 Å for O, 0.7 Å for Sb and 1.0 Å for Pb", "note": "The lattice lengths are the unstrained crystal's, and the bare levels the strained film's.", "hse06_gap_eV": 3.21, "r2scan_rvv10_gap_without_spin_orbit_coupling_eV": 2.53, "spin_orbit_coupling_included": true, "bare_ionisation_energy_eV": 7.44, "bare_electron_affinity_eV": 4.23}, "fit": "2 cells of PbSb₂O₆(10-11) on 2 of InGaN₂(110), with [1-210] along [001], in 73.4 Å² and 236 atoms; the film is strained by +2.6% and −4.5% in the plane and +0.7% along its normal", "values": {"valence_offset_eV": -1.0, "conduction_offset_eV": 0.62, "work_of_separation_J_per_m2": 1.25, "shortest_distance_across_A": 1.94, "interface_dipole_eV": 0.49, "alignment": "straddling (type I), with the lower conduction edge in InGaN₂ and the higher valence edge in InGaN₂"}, "standard_errors": {}, "definitions": {"valence_offset_eV": "The film's valence edge less the substrate's.", "conduction_offset_eV": "The film's conduction edge less the substrate's.", "work_of_separation_J_per_m2": "The energy to part the interface into two relaxed slabs, with the film still strained.", "shortest_distance_across_A": "The shortest distance between an atom of the substrate and one of the film.", "interface_dipole_eV": "How far joining raises the film's levels against the substrate's, from where a common vacuum level puts them."}, "search": ["the learned potential PET-MAD, with D3's dispersion, relaxed 32 placings, and has a work of separation of 1.22 J/m² for this one", "InGaN₂ ends, before relaxing and in one cell of its face, in InGaN₂, InGaN₂ at 1.0 Å, InGaN₂ at 3.0 Å", "PbSb₂O₆ ends, before relaxing and in one cell of its face, in O₂, SbO at 0.7 Å, Pb at 1.1 Å, SbO at 1.6 Å", "InGaN₂'s indices are on its ordered cell's axes, and its (110) is the (10-10) face of its parent wurtzite"], "other_endings": [], "bonding": "shortest distance across 1.94 Å (O–Ga, the film's atom first); contacts within 1.17 times their covalent radii and 0.7 Å of both atoms' shortest: O–Ga 1.4 per nm² at 1.94 Å, Sb–N 1.4 per nm² at 2.11 Å, O–In 2.7 per nm² at 2.20–2.22 Å, Pb–N 1.4 per nm² at 2.52 Å", "structure": {"cell_A": [[5.45, 0.0, 0.0], [0.0, 13.471, 0.0], [0.0, 0.0, 56.0]], "symbols": "N In Ga N N Ga In N N In Ga N N Ga In N N In Ga N N Ga In N N In Ga N N Ga In N N In Ga N N Ga In N N In Ga N N Ga In N N In Ga N N Ga In N N In Ga N N Ga In N N In Ga N N Ga In N N In Ga N N Ga In N N In Ga N N Ga In N N In Ga N N Ga In N N In Ga N N Ga In N N In Ga N N Ga In N N In Ga N N Ga In N N In Ga N N Ga In N O O Sb O Pb O Sb O O O O Sb O Pb O Sb O O O O Sb O Pb O Sb O O O O Sb O Pb O Sb O O O O Sb O Pb O Sb O O O O Sb O Pb O Sb O O O O Sb O Pb O Sb O O O O Sb O Pb O Sb O O O O Sb O Pb O Sb O O O O Sb O Pb O Sb O O O O Sb O Pb O Sb O O O O Sb O Pb O Sb O O", "substrate_atoms": 128, "positions_from_the_learned_potential_A": [[4.9, 2.8, 6.62], [2.86, 2.74, 6.72], [2.87, 6.05, 6.94], [4.65, 5.94, 6.6], [1.91, 4.49, 7.42], [5.41, 4.43, 7.45], [5.43, 0.95, 7.45], [2.13, 0.94, 7.61], [4.9, 4.47, 9.43], [2.73, 4.39, 9.49], [2.75, 0.98, 9.54], [4.67, 0.87, 9.51], [1.94, 6.16, 10.35], [5.44, 6.08, 10.41], [5.43, 2.64, 10.42], [2.16, 2.58, 10.49], [4.9, 6.12, 12.31], [2.73, 6.06, 12.34], [2.73, 2.63, 12.38], [4.68, 2.55, 12.43], [1.95, 1.09, 13.26], [0.01, 1.0, 13.31], [0.0, 4.31, 13.35], [2.17, 4.25, 13.38], [4.9, 1.04, 15.21], [2.73, 0.98, 15.25], [2.73, 4.29, 15.28], [4.68, 4.2, 15.33], [1.95, 2.75, 16.16], [0.01, 2.66, 16.21], [0.0, 5.96, 16.25], [2.17, 5.91, 16.28], [4.9, 2.7, 18.11], [2.73, 2.64, 18.15], [2.73, 5.95, 18.18], [4.68, 5.86, 18.23], [1.95, 4.4, 19.06], [0.01, 4.32, 19.11], [0.0, 0.88, 19.15], [2.17, 0.83, 19.18], [4.9, 4.36, 21.01], [2.73, 4.3, 21.05], [2.73, 0.87, 21.08], [4.68, 0.78, 21.13], [1.95, 6.06, 21.97], [0.01, 5.97, 22.01], [0.0, 2.54, 22.05], [2.17, 2.49, 22.08], [4.89, 5.99, 23.89], [2.72, 5.98, 23.98], [2.73, 2.52, 23.99], [4.67, 2.43, 24.04], [1.93, 1.02, 24.95], [5.44, 0.88, 24.91], [0.02, 4.19, 24.92], [2.19, 4.12, 24.95], [4.82, 0.86, 26.8], [2.66, 0.92, 27.01], [2.79, 4.25, 26.84], [4.71, 4.07, 26.93], [1.93, 2.79, 27.9], [5.43, 2.48, 27.63], [0.25, 5.78, 27.81], [2.31, 5.85, 27.64], [4.9, 9.53, 6.62], [2.86, 9.47, 6.72], [2.87, 12.79, 6.94], [4.65, 12.67, 6.6], [1.91, 11.23, 7.42], [5.41, 11.16, 7.45], [5.43, 7.68, 7.45], [2.13, 7.67, 7.61], [4.9, 11.2, 9.43], [2.73, 11.12, 9.49], [2.75, 7.71, 9.54], [4.67, 7.61, 9.51], [1.94, 12.89, 10.35], [5.44, 12.81, 10.41], [5.43, 9.37, 10.42], [2.16, 9.32, 10.49], [4.9, 12.86, 12.31], [2.73, 12.8, 12.34], [2.73, 9.37, 12.38], [4.68, 9.28, 12.43], [1.95, 7.82, 13.26], [0.01, 7.74, 13.31], [0.0, 11.04, 13.35], [2.17, 10.98, 13.38], [4.9, 7.78, 15.21], [2.73, 7.72, 15.25], [2.73, 11.02, 15.28], [4.68, 10.94, 15.33], [1.95, 9.48, 16.16], [0.01, 9.4, 16.21], [0.0, 12.7, 16.25], [2.17, 12.64, 16.28], [4.9, 9.43, 18.11], [2.73, 9.38, 18.15], [2.73, 12.68, 18.18], [4.68, 12.6, 18.23], [1.95, 11.14, 19.06], [0.01, 11.05, 19.11], [0.0, 7.62, 19.15], [2.17, 7.56, 19.18], [4.9, 11.09, 21.01], [2.73, 11.04, 21.05], [2.73, 7.6, 21.08], [4.68, 7.52, 21.13], [1.95, 12.8, 21.97], [0.01, 12.71, 22.01], [0.0, 9.28, 22.05], [2.17, 9.22, 22.08], [4.87, 12.78, 23.89], [2.7, 12.74, 23.97], [2.71, 9.28, 23.99], [4.66, 9.16, 24.03], [1.95, 7.75, 24.86], [0.02, 7.59, 24.86], [5.43, 10.97, 24.87], [2.14, 10.92, 24.93], [4.88, 7.56, 26.77], [2.73, 7.72, 26.94], [2.62, 10.98, 26.89], [4.56, 10.84, 26.84], [1.8, 9.48, 27.63], [0.05, 9.26, 27.28], [5.39, 12.51, 27.87], [2.06, 12.56, 27.9], [3.28, 2.13, 49.4], [2.24, 12.88, 49.37], [1.74, 1.07, 48.69], [0.64, 2.73, 48.76], [1.46, 5.12, 48.41], [5.4, 0.46, 47.97], [4.4, 2.19, 47.79], [3.83, 4.04, 47.32], [2.78, 1.23, 47.03], [0.74, 5.09, 46.03], [5.15, 2.35, 45.93], [4.49, 4.16, 45.44], [3.44, 5.82, 45.14], [1.72, 1.29, 44.78], [2.84, 3.46, 44.56], [1.77, 5.11, 44.28], [3.85, 0.19, 43.8], [0.09, 4.16, 43.72], [0.73, 1.26, 42.48], [2.42, 5.22, 42.4], [4.5, 0.3, 41.91], [3.43, 1.96, 41.64], [4.5, 4.14, 41.34], [2.84, 13.06, 41.05], [1.77, 1.24, 40.77], [1.13, 3.06, 40.28], [0.09, 0.29, 40.21], [3.45, 4.12, 38.96], [2.42, 1.35, 38.88], [1.78, 3.17, 38.4], [0.7, 4.82, 38.12], [4.5, 0.27, 37.82], [0.11, 2.45, 37.53], [4.49, 4.1, 37.26], [3.85, 5.92, 36.77], [2.82, 3.15, 36.69], [3.45, 0.25, 35.45], [5.14, 4.22, 35.37], [1.78, 12.77, 34.88], [0.69, 0.96, 34.57], [1.75, 3.1, 34.28], [2.85, 5.31, 34.0], [4.47, 0.25, 33.7], [3.82, 2.1, 33.2], [2.8, 12.76, 33.18], [0.69, 3.04, 31.75], [5.01, 0.32, 31.77], [4.42, 2.16, 31.28], [3.38, 3.85, 30.85], [2.38, 12.62, 30.46], [2.75, 1.49, 30.4], [1.68, 3.16, 29.97], [0.67, 4.81, 29.72], [5.41, 2.04, 29.51], [0.56, 8.87, 49.4], [4.96, 6.14, 49.37], [4.47, 7.81, 48.69], [3.36, 9.47, 48.76], [4.18, 11.86, 48.41], [2.68, 7.19, 47.97], [1.68, 8.93, 47.79], [1.11, 10.77, 47.32], [0.05, 7.97, 47.03], [3.47, 11.82, 46.03], [2.42, 9.08, 45.93], [1.77, 10.89, 45.44], [0.72, 12.56, 45.14], [4.45, 8.03, 44.78], [0.11, 10.19, 44.56], [4.49, 11.85, 44.28], [1.13, 6.93, 43.8], [2.82, 10.89, 43.72], [3.45, 7.99, 42.48], [5.14, 11.96, 42.4], [1.78, 7.04, 41.91], [0.7, 8.69, 41.64], [1.77, 10.88, 41.34], [0.11, 6.32, 41.05], [4.49, 7.98, 40.77], [3.85, 9.79, 40.28], [2.82, 7.02, 40.21], [0.73, 10.86, 38.96], [5.14, 8.09, 38.88], [4.5, 9.9, 38.4], [3.43, 11.56, 38.12], [1.77, 7.0, 37.82], [2.84, 9.19, 37.53], [1.77, 10.84, 37.26], [1.13, 12.66, 36.77], [0.09, 9.89, 36.69], [0.73, 6.98, 35.45], [2.42, 10.95, 35.37], [4.5, 6.03, 34.88], [3.45, 7.69, 34.61], [4.55, 9.91, 34.46], [0.09, 12.06, 34.03], [1.79, 6.98, 33.76], [1.23, 8.79, 33.22], [0.11, 6.01, 33.17], [3.67, 9.95, 32.08], [2.49, 7.04, 31.89], [2.06, 8.9, 31.39], [1.07, 10.6, 31.2], [4.54, 5.96, 30.99], [0.43, 8.29, 30.39], [4.8, 9.94, 30.49], [4.5, 11.64, 29.66], [3.3, 8.87, 29.82]], "relaxed_positions_A": [[4.9, 2.8, 6.62], [2.86, 2.74, 6.72], [2.87, 6.05, 6.94], [4.65, 5.94, 6.6], [1.91, 4.49, 7.42], [5.41, 4.43, 7.45], [5.43, 0.95, 7.45], [2.13, 0.94, 7.61], [4.9, 4.47, 9.43], [2.73, 4.39, 9.49], [2.75, 0.98, 9.54], [4.67, 0.87, 9.51], [1.94, 6.16, 10.35], [5.44, 6.08, 10.41], [5.43, 2.64, 10.42], [2.16, 2.58, 10.49], [4.9, 6.12, 12.31], [2.73, 6.06, 12.34], [2.73, 2.63, 12.38], [4.68, 2.55, 12.43], [1.95, 1.09, 13.26], [0.01, 1.0, 13.31], [0.0, 4.31, 13.35], [2.17, 4.25, 13.38], [4.9, 1.04, 15.21], [2.73, 0.98, 15.25], [2.73, 4.29, 15.28], [4.68, 4.2, 15.33], [1.95, 2.75, 16.16], [0.01, 2.66, 16.21], [0.0, 5.96, 16.25], [2.17, 5.91, 16.28], [4.9, 2.7, 18.11], [2.73, 2.64, 18.15], [2.73, 5.95, 18.18], [4.68, 5.86, 18.23], [1.95, 4.4, 19.06], [0.01, 4.32, 19.11], [0.0, 0.88, 19.15], [2.17, 0.83, 19.18], [4.9, 4.36, 21.01], [2.73, 4.3, 21.05], [2.73, 0.87, 21.08], [4.68, 0.78, 21.13], [1.95, 6.06, 21.97], [0.01, 5.97, 22.01], [0.0, 2.54, 22.05], [2.17, 2.49, 22.08], [4.89, 5.99, 23.9], [2.72, 5.98, 23.98], [2.73, 2.52, 23.99], [4.68, 2.43, 24.04], [1.94, 1.02, 24.96], [5.44, 0.88, 24.9], [0.03, 4.19, 24.93], [2.19, 4.12, 24.96], [4.83, 0.86, 26.81], [2.66, 0.93, 27.0], [2.79, 4.26, 26.85], [4.72, 4.07, 26.95], [1.94, 2.79, 27.91], [5.45, 2.48, 27.63], [0.26, 5.79, 27.82], [2.32, 5.85, 27.68], [4.9, 9.53, 6.62], [2.86, 9.47, 6.72], [2.87, 12.79, 6.94], [4.65, 12.67, 6.6], [1.91, 11.23, 7.42], [5.41, 11.16, 7.45], [5.43, 7.68, 7.45], [2.13, 7.67, 7.61], [4.9, 11.2, 9.43], [2.73, 11.12, 9.49], [2.75, 7.71, 9.54], [4.67, 7.61, 9.51], [1.94, 12.89, 10.35], [5.44, 12.81, 10.41], [5.43, 9.37, 10.42], [2.16, 9.32, 10.49], [4.9, 12.86, 12.31], [2.73, 12.8, 12.34], [2.73, 9.37, 12.38], [4.68, 9.28, 12.43], [1.95, 7.82, 13.26], [0.01, 7.74, 13.31], [0.0, 11.04, 13.35], [2.17, 10.98, 13.38], [4.9, 7.78, 15.21], [2.73, 7.72, 15.25], [2.73, 11.02, 15.28], [4.68, 10.94, 15.33], [1.95, 9.48, 16.16], [0.01, 9.4, 16.21], [0.0, 12.7, 16.25], [2.17, 12.64, 16.28], [4.9, 9.43, 18.11], [2.73, 9.38, 18.15], [2.73, 12.68, 18.18], [4.68, 12.6, 18.23], [1.95, 11.14, 19.06], [0.01, 11.05, 19.11], [0.0, 7.62, 19.15], [2.17, 7.56, 19.18], [4.9, 11.09, 21.01], [2.73, 11.04, 21.05], [2.73, 7.6, 21.08], [4.68, 7.52, 21.13], [1.95, 12.8, 21.97], [0.01, 12.71, 22.01], [0.0, 9.28, 22.05], [2.17, 9.22, 22.08], [4.87, 12.78, 23.89], [2.7, 12.75, 23.96], [2.71, 9.27, 23.99], [4.67, 9.16, 24.04], [1.96, 7.75, 24.87], [0.03, 7.59, 24.86], [5.43, 10.97, 24.86], [2.14, 10.93, 24.92], [4.89, 7.56, 26.78], [2.74, 7.72, 26.95], [2.63, 10.98, 26.88], [4.57, 10.84, 26.85], [1.81, 9.48, 27.63], [0.06, 9.25, 27.29], [5.39, 12.51, 27.86], [2.07, 12.57, 27.9], [3.28, 2.11, 49.35], [2.24, 12.85, 49.33], [1.75, 1.05, 48.65], [0.64, 2.71, 48.71], [1.46, 5.1, 48.36], [5.41, 0.43, 47.92], [4.41, 2.17, 47.74], [3.84, 4.01, 47.27], [2.78, 1.21, 46.99], [0.75, 5.06, 45.98], [5.15, 2.32, 45.88], [4.5, 4.13, 45.39], [3.45, 5.8, 45.09], [1.73, 1.27, 44.74], [2.84, 3.43, 44.51], [1.77, 5.09, 44.24], [3.86, 0.17, 43.75], [0.1, 4.13, 43.67], [0.73, 1.23, 42.43], [2.42, 5.2, 42.35], [4.51, 0.28, 41.86], [3.43, 1.93, 41.59], [4.5, 4.12, 41.29], [2.84, 13.03, 41.0], [1.77, 1.22, 40.72], [1.13, 3.03, 40.24], [0.1, 0.26, 40.16], [3.46, 4.1, 38.92], [2.42, 1.33, 38.84], [1.78, 3.14, 38.35], [0.71, 4.8, 38.08], [4.5, 0.24, 37.78], [0.12, 2.43, 37.49], [4.5, 4.08, 37.21], [3.86, 5.9, 36.73], [2.82, 3.13, 36.65], [3.46, 0.22, 35.4], [5.15, 4.19, 35.32], [1.78, 12.74, 34.84], [0.7, 0.93, 34.53], [1.74, 3.08, 34.17], [2.85, 5.3, 33.96], [4.48, 0.22, 33.66], [3.84, 2.08, 33.18], [2.81, 12.73, 33.14], [0.71, 3.01, 31.75], [5.02, 0.31, 31.75], [4.44, 2.14, 31.27], [3.4, 3.84, 30.86], [2.36, 12.61, 30.4], [2.77, 1.47, 30.4], [1.7, 3.15, 29.97], [0.7, 4.8, 29.75], [5.42, 2.03, 29.52], [0.56, 8.84, 49.35], [4.97, 6.12, 49.33], [4.47, 7.78, 48.65], [3.37, 9.45, 48.71], [4.19, 11.83, 48.36], [2.68, 7.17, 47.92], [1.68, 8.9, 47.74], [1.11, 10.75, 47.27], [0.06, 7.94, 46.99], [3.47, 11.8, 45.98], [2.43, 9.06, 45.88], [1.77, 10.87, 45.39], [0.72, 12.53, 45.09], [4.45, 8.01, 44.74], [0.12, 10.17, 44.51], [4.5, 11.82, 44.24], [1.13, 6.91, 43.75], [2.82, 10.87, 43.67], [3.46, 7.97, 42.43], [5.15, 11.93, 42.35], [1.78, 7.02, 41.86], [0.71, 8.67, 41.59], [1.78, 10.85, 41.29], [0.12, 6.3, 41.0], [4.5, 7.95, 40.72], [3.86, 9.77, 40.24], [2.82, 7.0, 40.16], [0.73, 10.83, 38.92], [5.15, 8.06, 38.84], [4.51, 9.88, 38.35], [3.43, 11.53, 38.08], [1.78, 6.98, 37.78], [2.84, 9.16, 37.49], [1.77, 10.82, 37.21], [1.13, 12.63, 36.73], [0.1, 9.86, 36.65], [0.73, 6.96, 35.4], [2.42, 10.93, 35.32], [4.51, 6.01, 34.84], [3.45, 7.66, 34.58], [4.57, 9.88, 34.39], [0.1, 12.04, 34.0], [1.79, 6.96, 33.72], [1.23, 8.77, 33.19], [0.11, 6.0, 33.12], [3.68, 9.93, 32.06], [2.5, 7.04, 31.86], [2.06, 8.89, 31.36], [1.06, 10.59, 31.19], [4.53, 5.96, 30.93], [0.43, 8.27, 30.38], [4.8, 9.93, 30.46], [4.49, 11.64, 29.66], [3.3, 8.85, 29.81]], "largest_force_eV_per_A": 0.032}, "run_times": ["structure search with the learned potential PET-MAD and D3 (236 atoms): 661 s on 16 vCPUs (AMD EPYC).", "r²SCAN+rVV10 potentials and edges of a bulk crystal in our DFT code, 2 runs (8 to 9 atoms): 4 to 5 s each on 16 vCPUs (AMD EPYC).", "HSE06 band edges of a bulk crystal in our DFT code, 2 runs (8 to 9 atoms): 10 to 22 s each on 16 vCPUs (AMD EPYC).", "r²SCAN+rVV10 relaxation of a slab in our DFT code, 3 runs (108 to 236 atoms): 122 to 1,085 s each on 16 vCPUs (AMD EPYC, Intel Xeon).", "r²SCAN+rVV10 single point of a slab in our DFT code, 3 runs (108 to 236 atoms): 60 to 372 s each on 16 vCPUs (AMD EPYC, Intel Xeon)."]}